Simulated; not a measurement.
{"material": "amorphous Al₅₄Mg₂₈Ti₁₀Si₈ oxide", "family": "silicate, aluminate and oxynitride glasses", "design": {"Al": 54, "Mg": 28, "Sr": 0, "La": 0, "Y": 0, "Sc": 0, "Ta": 0, "Ti": 10, "nitrogen": 0}, "nominal_atomic_percent": {"Al": 22.04, "Mg": 11.43, "Ti": 4.08, "Si": 3.27, "O": 59.18}, "method": "One small cell of this glass, which a learned potential quenched from the melt. r²SCAN in the DFT code relaxed the atoms without spin, in a cell whose volume the potential had set, and HSE06 was run on the result. A gap lies between a cell's highest filled and lowest empty levels at Γ, so tail and defect states count. The formation energy is from the elements' crystals and O₂ and N₂ molecules, with no correction. The quench is many orders of magnitude faster than any real melt's, and the glass has no hydrogen or pores, so a deposited film may be denser or lighter. This composition may crystallise or unmix when it is really melted.", "check_against_measurements": "None of these values has been checked against measurements.", "atoms_in_the_cell": {"Al": 18, "Mg": 9, "O": 48, "Si": 3, "Ti": 3}, "shows_crystalline_order": false, "formation_energy_ev_per_atom": -3.061, "r2scan_gap_ev": 3.953, "hse06_gap_ev": 5.384, "relaxation": {"converged": true, "steps": 8, "energy_change_ev": -0.1, "largest_force_left_ev_per_angstrom": 0.022}, "structure_from_the_learned_potential": {"cubic_cell_side_angstrom": 9.894, "positions_angstrom": {"Al": [[6.708, 7.585, 2.316], [6.839, 8.658, 9.731], [8.802, 9.341, 4.273], [9.317, 7.437, 1.616], [4.452, 4.021, 0.235], [6.111, 9.303, 4.771], [3.058, 0.861, 5.546], [2.085, 7.435, 2.177], [4.829, 1.026, 0.312], [7.645, 4.55, 7.26], [1.706, 3.164, 1.526], [0.318, 5.034, 3.675], [4.037, 7.974, 9.887], [4.189, 0.072, 3.191], [0.589, 5.133, 6.711], [1.793, 5.714, 9.432], [1.396, 0.276, 2.707], [7.273, 4.534, 2.676]], "Mg": [[1.551, 0.004, 9.768], [3.142, 2.923, 8.031], [7.74, 6.457, 4.943], [9.124, 1.588, 1.457], [9.2, 7.313, 8.139], [7.105, 2.171, 8.663], [7.436, 2.381, 4.982], [2.333, 3.302, 4.574], [2.776, 7.504, 6.89]], "O": [[2.207, 9.413, 6.339], [3.592, 9.69, 0.128], [1.298, 5.001, 5.162], [7.966, 8.519, 1.13], [4.839, 1.453, 2.145], [4.285, 7.7, 8.168], [5.591, 7.708, 0.757], [8.2, 7.856, 3.501], [9.665, 8.689, 5.675], [4.132, 6.716, 5.746], [3.038, 2.438, 6.211], [3.447, 3.379, 1.567], [7.42, 2.888, 6.819], [7.188, 7.725, 8.29], [0.326, 3.669, 7.6], [6.408, 3.091, 3.494], [6.536, 7.936, 5.726], [3.297, 6.425, 3.031], [8.493, 4.808, 4.053], [2.65, 7.001, 0.488], [6.367, 0.449, 9.565], [0.06, 1.197, 6.741], [5.638, 8.848, 3.128], [4.601, 0.245, 4.996], [9.626, 0.559, 3.236], [2.806, 8.973, 2.785], [8.836, 5.809, 6.721], [7.465, 0.462, 4.814], [1.272, 1.454, 1.345], [6.166, 6.081, 3.441], [1.736, 1.699, 8.664], [0.954, 4.298, 0.379], [6.24, 5.426, 6.701], [0.614, 6.463, 2.658], [0.501, 8.92, 8.25], [7.92, 5.966, 1.615], [8.433, 3.451, 1.632], [2.513, 1.225, 3.879], [9.023, 1.812, 9.233], [4.13, 3.928, 3.923], [4.837, 2.522, 9.228], [7.671, 4.388, 9.012], [5.685, 4.166, 1.508], [0.797, 8.692, 1.51], [9.784, 6.506, 9.863], [3.304, 4.718, 9.035], [1.08, 3.596, 3.065], [1.473, 6.264, 7.728]], "Si": [[0.271, 2.128, 8.101], [4.927, 3.137, 2.662], [0.602, 9.547, 6.761]], "Ti": [[8.883, 4.783, 0.414], [4.434, 5.828, 4.175], [5.752, 7.093, 7.136]]}}, "structure_relaxed_by_dft": {"cubic_cell_side_angstrom": 9.894, "positions_angstrom": {"Al": [[6.699, 7.597, 2.304], [6.83, 8.668, 9.722], [8.801, 9.355, 4.287], [9.33, 7.44, 1.598], [4.432, 4.034, 0.235], [6.106, 9.249, 4.787], [3.061, 0.859, 5.563], [2.087, 7.446, 2.147], [4.828, 1.047, 0.32], [7.607, 4.545, 7.309], [1.711, 3.155, 1.517], [0.35, 5.025, 3.661], [4.027, 7.986, 9.848], [4.176, 0.086, 3.222], [0.548, 5.126, 6.707], [1.762, 5.724, 9.425], [1.41, 0.274, 2.709], [7.293, 4.54, 2.686]], "Mg": [[1.551, 0.028, 9.766], [3.167, 2.941, 8.026], [7.828, 6.494, 4.884], [9.133, 1.582, 1.464], [9.194, 7.332, 8.133], [7.13, 2.166, 8.674], [7.349, 2.349, 5.012], [2.347, 3.289, 4.579], [2.777, 7.467, 6.83]], "O": [[2.193, 9.406, 6.341], [3.596, 9.707, 0.106], [1.289, 5.0, 5.17], [7.96, 8.504, 1.114], [4.849, 1.456, 2.162], [4.272, 7.723, 8.123], [5.578, 7.719, 0.735], [8.223, 7.878, 3.475], [9.648, 8.688, 5.701], [4.142, 6.701, 5.678], [3.037, 2.436, 6.215], [3.45, 3.354, 1.546], [7.367, 2.899, 6.827], [7.183, 7.758, 8.276], [0.31, 3.667, 7.598], [6.419, 3.099, 3.486], [6.57, 7.853, 5.696], [3.319, 6.42, 2.961], [8.519, 4.832, 4.042], [2.637, 7.022, 0.454], [6.375, 0.47, 9.588], [0.087, 1.208, 6.743], [5.639, 8.856, 3.131], [4.607, 0.215, 5.03], [9.649, 0.567, 3.267], [2.814, 8.97, 2.783], [8.777, 5.798, 6.719], [7.445, 0.434, 4.846], [1.267, 1.446, 1.353], [6.184, 6.094, 3.426], [1.758, 1.734, 8.68], [0.952, 4.299, 0.384], [6.11, 5.384, 6.986], [0.629, 6.466, 2.648], [0.48, 8.947, 8.265], [7.945, 5.955, 1.61], [8.46, 3.45, 1.662], [2.55, 1.208, 3.881], [9.044, 1.792, 9.235], [4.129, 3.923, 3.906], [4.847, 2.539, 9.227], [7.702, 4.323, 9.047], [5.678, 4.178, 1.501], [0.796, 8.705, 1.507], [9.779, 6.495, 9.859], [3.287, 4.723, 9.023], [1.117, 3.59, 3.067], [1.433, 6.273, 7.711]], "Si": [[0.295, 2.135, 8.113], [4.93, 3.149, 2.648], [0.595, 9.558, 6.774]], "Ti": [[8.892, 4.769, 0.432], [4.436, 5.827, 4.111], [5.752, 7.092, 7.138]]}}, "run_times": ["a learned potential's quench at 7 K/ps in LAMMPS, 4 melts to a run, 4 runs (399 to 400 atoms): 3,070 to 3,106 s each on 4 vCPUs (AMD EPYC).", "a learned potential's quench of 6 small cells in LAMMPS (81 atoms): 233 s on 4 vCPUs (AMD EPYC).", "r²SCAN relaxation, 6 runs (81 to 83 atoms): 24 to 71 s each on 16 vCPUs (AMD EPYC, Intel Xeon).", "r²SCAN single point, 6 runs (81 to 83 atoms): 6 to 14 s each on 16 vCPUs (AMD EPYC, Intel Xeon).", "HSE06 single point, 6 runs (81 to 83 atoms): 12 to 31 s each on 16 vCPUs (AMD EPYC, Intel Xeon)."]}